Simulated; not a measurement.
{"material": "P6₃/mmc Ti₂GaN(0001) on Pn-3m Cu₂O(111)", "family": "metals on semiconductors and insulators", "design": {"substrate": "Cu2O", "film": "Ti2GaN", "fit": 1}, "method": "One abrupt interface between two stoichiometric slabs in vacuum, at 0 K, with the film strained to the substrate. Indices are on the axes of each space group's standard setting. Each crystal was relaxed beforehand in r²SCAN+rVV10 in VASP. The learned potential PET-MAD ranked its faces and endings, and with D3 chose the arrangement, and but for magnetic metals and some other magnets set the film's thinning and inner displacements and each slab's far face, which DFT holds as they are. r²SCAN+rVV10 in our DFT code (PAW, 480 eV, dipole correction) relaxed up to 6 Å on each side of the interface, and the same atoms of each slab alone, for up to three pairs of endings. The values are those of the pair with the highest work of separation less the cost of its two cuts, which is the potential's less what the bare slabs gain in DFT. Band edges are those of the unstrained bulk crystals in HSE06, plus any spin–orbit shift from r²SCAN in VASP, lined up by the atoms' potentials in each slab's middle, and followed to the interface along any field there.", "check_against_measurements": {"summary": "The barriers were compared with published measurements on 249 pairs, whatever face was measured and with a pair's two barriers related by its measured gap, and were 0.45 eV off for electrons and 0.53 for holes (root mean square), with the largest misses on wide gaps. Their differences between two substrates under one metal beat predicting none, though for electrons only narrowly without the gaps of over 5 eV, but those between two metals on one substrate didn't: they were 0.44 eV off against 0.38, though 70% of those measured at 0.2 eV or more had the right sign. The works were compared with those of 62 pairs, mostly from liquid drops on ceramics or glass and then raised by 28% (the median by which the solid metals' calculated surface energies exceed their liquids' measured surface tensions), and were 0.76 J/m² too high on average, most of all on nitrides, SiC and diamond, and their differences were worse than predicting none (1.04 against 0.54 J/m²). The dipole is unchecked. Where two metals' barriers were calculated to differ by 0.65 eV or more, the measured difference was typically a third of that, so a ranking of metals is the calculation's, and may not hold in real contacts. The 25 electron barriers that were calculated at 0.6 eV or less, with 1.5 eV or more for holes, were 0.5 eV too low on average. About a fifth of the library was added after this comparison: most of its magnets, ordered alloys and semimetals, every crystal of over 24 atoms, and those with Pr, Nd or a noble gas. Eleven electron barriers with those metals, seven of them Cr's, were then 0.77 eV off, or 0.43 without Cr on BN, which was 2.2 eV too low. Three more were stopped unfinished.", "properties": {"electron barrier": {"bar": "missed, with an error in a change of substrate of 0.63 eV, against a bar of 0.40 and 1.31 for predicting no change", "least_change_taken_as_resolved": "0.65 eV"}, "hole barrier": {"bar": "missed, with an error in a change of substrate of 0.80 eV, against a bar of 0.40 and 1.71 for predicting no change", "least_change_taken_as_resolved": "0.8 eV"}}, "failed": {"a barrier's change between two metals on one substrate": "an error of 0.44 eV, against a bar of 0.40 and 0.38 for predicting no change", "work of separation": "an error in a change of 1.04 J/m², against a bar of 0.45 and 0.54 for predicting no change"}}, "known_limit": "Against measurements of liquid metals on crystals with a gap, this method's works of separation did worse than predicting no change. They are those of ideal, clean faces, and can be many times the measured ones, above all on diamond, SiC and nitrides.", "warnings": ["Nothing tests how far the two crystals would react in time, or whether this interface could be grown. Other faces, endings or oxygen contents can give very different values."], "caution": "Some of these results are doubtful; see the notes after them.", "substrate": {"formula": "Cu2O", "space_group": "Pn-3m", "lattice_lengths_A": [4.24, 4.24, 4.24], "face": "(111)", "cells_in_the_ending": 1, "outer_planes_before_relaxing": "O, Cu₄ at 0.6 Å, O at 1.2 Å, O at 2.4 Å", "on_the_relaxed_bare_face": "each element's outermost atom lies at a depth of 0.0 Å for O and 0.6 Å for Cu", "hse06_gap_eV": 1.95, "r2scan_rvv10_gap_without_spin_orbit_coupling_eV": 0.79, "spin_orbit_coupling_included": true, "bare_ionisation_energy_eV": 5.73, "bare_electron_affinity_eV": 3.78}, "film": {"formula": "Ti2GaN", "space_group": "P6_3/mmc", "lattice_lengths_A": [2.993, 2.993, 13.243], "face": "(0001)", "cells_in_the_ending": 1, "outer_planes_before_relaxing": "Ti, N at 1.2 Å, Ti at 2.3 Å", "on_the_relaxed_bare_face": "each element's outermost atom lies at a depth of 0.0 Å for Ti, 1.1 Å for N and 4.4 Å for Ga", "note": "The lattice lengths are the unstrained crystal's, and the bare levels the strained film's.", "bare_work_function_eV": 4.88}, "fit": "4 cells of Ti₂GaN(0001) on 1 of Cu₂O(111), with [2-1-10] along [10-1], in 31.1 Å² and 86 atoms; the film is strained by +0.2% and +0.2% in the plane and +0.0% along its normal", "values": {"electron_barrier_eV": 0.69, "hole_barrier_eV": 1.26, "work_of_separation_J_per_m2": 5.43, "shortest_distance_across_A": 1.96, "interface_dipole_eV": 0.41}, "standard_errors": {}, "definitions": {"electron_barrier_eV": "The substrate's conduction edge less the Fermi level.", "hole_barrier_eV": "The Fermi level less the substrate's valence edge.", "work_of_separation_J_per_m2": "The energy to part the interface into two relaxed slabs, with the film still strained.", "shortest_distance_across_A": "The shortest distance between an atom of the substrate and one of the film.", "interface_dipole_eV": "How far joining raises the film's levels against the substrate's, from where a common vacuum level puts them."}, "search": ["the learned potential PET-MAD, with D3's dispersion, relaxed 32 placings of 2 pairs of endings, and has a work of separation of 6.10 J/m² for this one", "Cu₂O ends, before relaxing and in one cell of its face, in O, Cu₄ at 0.6 Å, O at 1.2 Å, O at 2.4 Å", "Ti₂GaN ends, before relaxing and in one cell of its face, in Ti, N at 1.2 Å, Ti at 2.3 Å"], "other_endings": [], "bonding": "shortest distance across 1.96 Å (Ti–O, the film's atom first); contacts within 1.17 times their covalent radii and 0.7 Å of both atoms' shortest: Ti–O 19.3 per nm² at 1.96–2.06 Å, Ti–Cu 3.2 per nm² at 2.60 Å", "structure": {"cell_A": [[5.996, 0.0, 0.0], [-2.998, 5.193, 0.0], [0.0, 0.0, 48.0]], "symbols": "O Cu Cu Cu Cu O O Cu Cu Cu Cu O O Cu Cu Cu Cu O O Cu Cu Cu Cu O O Cu Cu Cu Cu O O Cu Cu Cu Cu O O Cu Cu Cu Cu O O Cu Cu Cu Cu O O Cu Cu Cu Cu O Ga Ti N Ti Ga Ti N Ti Ga Ti N Ti Ga Ti N Ti Ga Ti N Ti Ga Ti N Ti Ga Ti N Ti Ga Ti N Ti", "substrate_atoms": 54, "positions_from_the_learned_potential_A": [[3.0, 1.22, 7.38], [0.07, 2.36, 8.27], [4.49, 0.46, 8.05], [1.52, 0.42, 8.04], [2.97, 2.9, 8.05], [3.0, 4.69, 8.54], [-0.01, 3.45, 9.82], [3.0, 4.96, 10.37], [1.47, 2.62, 10.5], [-1.5, 2.6, 10.49], [-0.01, 5.17, 10.4], [2.99, 1.71, 11.01], [0.0, 0.0, 12.21], [3.0, 1.73, 12.82], [-1.5, 4.33, 12.82], [1.5, 4.33, 12.82], [-0.0, 1.73, 12.82], [-0.0, 3.46, 13.43], [3.0, 1.73, 14.66], [-0.0, 3.46, 15.27], [4.5, 0.87, 15.27], [1.5, 0.87, 15.27], [3.0, 3.46, 15.27], [0.0, 0.0, 15.88], [0.0, 3.46, 17.1], [0.0, 0.0, 17.72], [1.5, 2.6, 17.72], [-1.5, 2.6, 17.72], [3.0, -0.0, 17.72], [3.0, 1.73, 18.33], [0.0, 0.0, 19.55], [3.0, 1.73, 20.16], [-1.5, 4.33, 20.16], [1.5, 4.33, 20.16], [0.0, 1.73, 20.16], [0.0, 3.46, 20.78], [3.0, 1.73, 22.0], [0.0, 3.46, 22.61], [4.5, 0.87, 22.61], [1.5, 0.87, 22.61], [3.0, 3.46, 22.61], [2.99, 5.19, 23.17], [0.09, 3.46, 24.44], [0.4, 0.02, 25.0], [1.53, 2.55, 25.21], [-1.43, 2.62, 25.12], [0.06, 5.16, 25.22], [3.11, 1.74, 25.81], [3.45, 3.62, 28.54], [2.19, 1.3, 27.5], [-1.71, 4.33, 26.95], [0.63, 3.66, 27.47], [-0.14, 1.33, 26.85], [4.93, 1.06, 28.53], [2.01, 1.08, 40.62], [0.51, 0.22, 38.46], [0.51, 1.95, 37.31], [2.01, 1.08, 36.16], [0.51, 0.22, 34.02], [2.0, 1.08, 31.88], [0.5, 1.94, 30.73], [0.51, 0.22, 29.52], [5.01, 1.08, 40.62], [3.51, 0.22, 38.46], [3.51, 1.95, 37.31], [5.01, 1.08, 36.16], [3.51, 0.22, 34.02], [5.01, 1.09, 31.89], [3.51, 1.95, 30.76], [3.54, 0.23, 29.6], [0.51, 3.68, 40.62], [-0.99, 2.81, 38.46], [-0.99, 4.54, 37.31], [0.51, 3.68, 36.16], [-0.98, 2.81, 34.02], [0.5, 3.68, 31.88], [-1.0, 4.54, 30.73], [-1.0, 2.81, 29.53], [3.51, 3.68, 40.62], [2.01, 2.81, 38.46], [2.01, 4.54, 37.31], [3.51, 3.68, 36.16], [2.01, 2.81, 34.02], [3.51, 3.68, 31.89], [2.01, 4.55, 30.76], [2.04, 2.84, 29.63]], "relaxed_positions_A": [[3.0, 1.22, 7.38], [0.07, 2.36, 8.27], [4.49, 0.46, 8.05], [1.52, 0.42, 8.04], [2.97, 2.9, 8.05], [3.0, 4.69, 8.54], [-0.01, 3.45, 9.82], [3.0, 4.96, 10.37], [1.47, 2.62, 10.5], [-1.5, 2.6, 10.49], [-0.01, 5.17, 10.4], [2.99, 1.71, 11.01], [0.0, 0.0, 12.21], [3.0, 1.73, 12.82], [-1.5, 4.33, 12.82], [1.5, 4.33, 12.82], [0.0, 1.73, 12.82], [0.0, 3.46, 13.43], [3.0, 1.73, 14.66], [0.0, 3.46, 15.27], [4.5, 0.87, 15.27], [1.5, 0.87, 15.27], [3.0, 3.46, 15.27], [0.0, 0.0, 15.88], [0.0, 3.46, 17.1], [0.0, 0.0, 17.72], [1.5, 2.6, 17.72], [-1.5, 2.6, 17.72], [3.0, 0.0, 17.72], [3.0, 1.73, 18.33], [0.0, 0.0, 19.55], [3.0, 1.73, 20.16], [-1.5, 4.33, 20.16], [1.5, 4.33, 20.16], [0.0, 1.73, 20.16], [0.0, 3.46, 20.78], [3.0, 1.73, 22.0], [0.0, 3.46, 22.61], [4.5, 0.87, 22.61], [1.5, 0.87, 22.61], [3.0, 3.46, 22.61], [2.99, 5.19, 23.17], [0.14, 3.48, 24.43], [0.42, 0.04, 25.0], [1.58, 2.56, 25.2], [-1.37, 2.65, 25.18], [0.1, 5.17, 25.25], [3.16, 1.76, 25.83], [3.42, 3.63, 28.53], [2.2, 1.31, 27.53], [-1.7, 4.36, 26.98], [0.61, 3.62, 27.43], [-0.12, 1.29, 26.88], [4.9, 1.07, 28.52], [1.97, 1.09, 40.65], [0.47, 0.22, 38.49], [0.47, 1.95, 37.34], [1.97, 1.09, 36.19], [0.48, 0.22, 34.05], [1.97, 1.08, 31.89], [0.47, 1.95, 30.74], [0.46, 0.22, 29.55], [4.97, 1.09, 40.65], [3.47, 0.22, 38.49], [3.47, 1.95, 37.34], [4.97, 1.09, 36.19], [3.47, 0.22, 34.05], [4.99, 1.09, 31.91], [3.48, 1.95, 30.78], [3.49, 0.24, 29.61], [0.47, 3.68, 40.65], [-1.03, 2.82, 38.49], [-1.03, 4.55, 37.34], [0.47, 3.68, 36.19], [-1.02, 2.82, 34.05], [0.47, 3.68, 31.89], [-1.03, 4.54, 30.74], [-1.04, 2.8, 29.54], [3.47, 3.68, 40.65], [1.97, 2.82, 38.49], [1.97, 4.55, 37.34], [3.47, 3.68, 36.19], [1.98, 2.82, 34.05], [3.49, 3.69, 31.91], [1.98, 4.56, 30.77], [2.01, 2.83, 29.63]], "largest_force_eV_per_A": 0.013}, "notes_on_the_results": {"warnings": ["The joined cell has rearranged, moving an atom of O in Cu₂O by 2.7 Å, and another search could end elsewhere.", "The crystals have begun to react or mix, and the values include that. These atoms have lost at least half of their shortest bonds to their own crystal, and are bonded to the other: 2 O of Cu₂O (from Cu to Ti) and 3 Cu of Cu₂O (from O to Ti)."]}, "run_times": ["structure search with the learned potential PET-MAD and D3 (86 atoms): 146 s on 16 vCPUs (Intel Xeon).", "r²SCAN+rVV10 potentials and edges of a bulk crystal in our DFT code (6 atoms): 6 s on 16 vCPUs (AMD EPYC).", "HSE06 band edges of a bulk crystal in our DFT code (6 atoms): 9 s on 16 vCPUs (AMD EPYC).", "r²SCAN+rVV10 relaxation of a slab in our DFT code, 3 runs (32 to 86 atoms): 30 to 442 s each on 16 vCPUs (AMD EPYC, Intel Xeon).", "r²SCAN+rVV10 single point of a slab in our DFT code, 3 runs (32 to 86 atoms): 22 to 243 s each on 16 vCPUs (AMD EPYC, Intel Xeon)."]}